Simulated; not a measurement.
{"material": "Im-3m Ta(110) on Pnnm FeP₂(010)", "family": "metals on semiconductors and insulators", "design": {"substrate": "FeP2", "film": "Ta", "fit": 1}, "method": "One abrupt interface between two stoichiometric slabs in vacuum, at 0 K, with the film strained to the substrate. Indices are on the axes of each space group's standard setting. Each crystal was relaxed beforehand in r²SCAN+rVV10 in VASP. The learned potential PET-MAD ranked its faces and endings, and with D3 chose the arrangement, and but for magnetic metals and some other magnets set the film's thinning and inner displacements and each slab's far face, which DFT holds as they are. r²SCAN+rVV10 in our DFT code (PAW, 480 eV, dipole correction) relaxed up to 6 Å on each side of the interface, and the same atoms of each slab alone, for up to three pairs of endings. The values are those of the pair with the highest work of separation less the cost of its two cuts, which is the potential's less what the bare slabs gain in DFT. Band edges are those of the unstrained bulk crystals in HSE06, plus any spin–orbit shift from r²SCAN in VASP, lined up by the atoms' potentials in each slab's middle, and followed to the interface along any field there.", "check_against_measurements": {"summary": "The barriers were compared with published measurements on 249 pairs, whatever face was measured and with a pair's two barriers related by its measured gap, and were 0.45 eV off for electrons and 0.53 for holes (root mean square), with the largest misses on wide gaps. Their differences between two substrates under one metal beat predicting none, though for electrons only narrowly without the gaps of over 5 eV, but those between two metals on one substrate didn't: they were 0.44 eV off against 0.38, though 70% of those measured at 0.2 eV or more had the right sign. The works were compared with those of 62 pairs, mostly from liquid drops on ceramics or glass and then raised by 28% (the median by which the solid metals' calculated surface energies exceed their liquids' measured surface tensions), and were 0.76 J/m² too high on average, most of all on nitrides, SiC and diamond, and their differences were worse than predicting none (1.04 against 0.54 J/m²). The dipole is unchecked. Where two metals' barriers were calculated to differ by 0.65 eV or more, the measured difference was typically a third of that, so a ranking of metals is the calculation's, and may not hold in real contacts. The 25 electron barriers that were calculated at 0.6 eV or less, with 1.5 eV or more for holes, were 0.5 eV too low on average. About a fifth of the library was added after this comparison: most of its magnets, ordered alloys and semimetals, every crystal of over 24 atoms, and those with Pr, Nd or a noble gas. Eleven electron barriers with those metals, seven of them Cr's, were then 0.77 eV off, or 0.43 without Cr on BN, which was 2.2 eV too low. Three more were stopped unfinished.", "properties": {"electron barrier": {"bar": "missed, with an error in a change of substrate of 0.63 eV, against a bar of 0.40 and 1.31 for predicting no change", "least_change_taken_as_resolved": "0.65 eV"}, "hole barrier": {"bar": "missed, with an error in a change of substrate of 0.80 eV, against a bar of 0.40 and 1.71 for predicting no change", "least_change_taken_as_resolved": "0.8 eV"}}, "failed": {"a barrier's change between two metals on one substrate": "an error of 0.44 eV, against a bar of 0.40 and 0.38 for predicting no change", "work of separation": "an error in a change of 1.04 J/m², against a bar of 0.45 and 0.54 for predicting no change"}}, "known_limit": "Against measurements of liquid metals on crystals with a gap, this method's works of separation did worse than predicting no change. They are those of ideal, clean faces, and can be many times the measured ones, above all on diamond, SiC and nitrides.", "warnings": ["Nothing tests how far the two crystals would react in time, or whether this interface could be grown. Other faces, endings or oxygen contents can give very different values."], "caution": "Some of these results are doubtful; see the notes after them.", "substrate": {"formula": "FeP2", "space_group": "Pnnm", "lattice_lengths_A": [4.918, 5.621, 2.711], "face": "(010)", "cells_in_the_ending": 1, "outer_planes_before_relaxing": "P, Fe at 0.7 Å, P at 1.5 Å, P at 2.8 Å", "on_the_relaxed_bare_face": "each element's outermost atom lies at a depth of 0.0 Å for P and 0.9 Å for Fe", "hse06_gap_eV": 1.61, "r2scan_rvv10_gap_without_spin_orbit_coupling_eV": 0.68, "spin_orbit_coupling_included": false, "bare_ionisation_energy_eV": 6.5, "bare_electron_affinity_eV": 4.88}, "film": {"formula": "Ta", "space_group": "Im-3m", "lattice_lengths_A": [3.294, 3.294, 3.294], "face": "(110)", "cells_in_the_ending": 1, "outer_planes_before_relaxing": "Ta, Ta at 2.3 Å", "note": "The lattice lengths are the unstrained crystal's, and the bare levels the strained film's.", "bare_work_function_eV": 4.88}, "fit": "5 cells of Ta(110) on 3 of FeP₂(010), with [1-1-3] along [101], in 40.0 Å² and 97 atoms; the film is strained by +3.4% and +0.8% in the plane and −2.2% along its normal", "values": {"electron_barrier_eV": 0.37, "hole_barrier_eV": 1.25, "work_of_separation_J_per_m2": 3.84, "shortest_distance_across_A": 2.47, "interface_dipole_eV": -0.37}, "standard_errors": {"electron_barrier_eV": 0.2, "hole_barrier_eV": 0.2, "interface_dipole_eV": 0.2}, "definitions": {"electron_barrier_eV": "The substrate's conduction edge less the Fermi level.", "hole_barrier_eV": "The Fermi level less the substrate's valence edge.", "work_of_separation_J_per_m2": "The energy to part the interface into two relaxed slabs, with the film still strained.", "shortest_distance_across_A": "The shortest distance between an atom of the substrate and one of the film.", "interface_dipole_eV": "How far joining raises the film's levels against the substrate's, from where a common vacuum level puts them.", "standard_errors": "Rough allowances for tied endings, a field in a slab, charge in r²SCAN's bands or a semimetal's gap on the k-mesh. They aren't statistical, and leave out the method's own error."}, "search": ["the learned potential PET-MAD, with D3's dispersion, relaxed 32 placings, and has a work of separation of 4.50 J/m² for this one", "FeP₂ ends, before relaxing and in one cell of its face, in P, Fe at 0.7 Å, P at 1.5 Å, P at 2.8 Å"], "other_endings": [], "bonding": "shortest distance across 2.47 Å (Ta–P, the film's atom first); contacts within 1.17 times their covalent radii and 0.7 Å of both atoms' shortest: Ta–P 22.5 per nm² at 2.47–2.98 Å, Ta–Fe 10.0 per nm² at 2.61–3.09 Å", "structure": {"cell_A": [[2.711, 4.918, 0.0], [-5.422, 4.918, 0.0], [0.0, 0.0, 46.08]], "symbols": "P Fe P P Fe P P Fe P P Fe P P Fe P P Fe P P Fe P P Fe P P Fe P P Fe P P Fe P P Fe P P Fe P P Fe P P Fe P P Fe P P Fe P P Fe P P Fe P P Fe P P Fe P P Fe P P Fe P P Fe P Ta Ta Ta Ta Ta Ta Ta Ta Ta Ta Ta Ta Ta Ta Ta Ta Ta Ta Ta Ta Ta Ta Ta Ta Ta", "substrate_atoms": 72, "positions_from_the_learned_potential_A": [[-2.71, 9.02, 7.1], [-1.36, 7.46, 7.93], [-2.71, 5.82, 8.54], [-1.36, 8.23, 9.92], [-2.71, 4.92, 10.63], [-1.35, 6.52, 11.36], [-2.71, 9.0, 12.69], [-1.36, 7.38, 13.42], [-2.71, 5.76, 14.16], [-1.36, 8.22, 15.5], [-2.71, 4.92, 16.23], [-1.36, 6.54, 16.97], [-2.71, 9.0, 18.31], [-1.36, 7.38, 19.04], [-2.71, 5.76, 19.78], [-1.36, 8.22, 21.12], [-2.71, 4.92, 21.85], [-1.36, 6.54, 22.59], [-2.71, 8.98, 23.9], [-1.34, 7.38, 24.65], [-2.71, 5.77, 25.38], [-1.32, 8.28, 26.67], [-2.73, 4.98, 27.5], [-1.32, 6.6, 28.05], [0.0, 4.11, 7.1], [1.35, 2.54, 7.93], [0.0, 0.9, 8.54], [1.36, 3.31, 9.92], [0.0, 0.01, 10.63], [-4.07, 6.52, 11.36], [0.0, 4.08, 12.69], [-4.07, 7.38, 13.42], [0.0, 0.84, 14.16], [1.36, 3.3, 15.5], [0.0, 0.0, 16.23], [-4.07, 6.54, 16.97], [0.0, 4.08, 18.31], [-4.07, 7.38, 19.04], [0.0, 0.84, 19.78], [1.36, 3.3, 21.12], [0.0, 0.0, 21.85], [-4.07, 6.54, 22.59], [-0.0, 4.08, 23.92], [1.34, 2.46, 24.64], [-0.01, 0.83, 25.34], [1.31, 3.34, 26.65], [-2.71, 9.77, 27.37], [-4.23, 6.56, 28.07], [-2.71, 4.11, 7.1], [-1.36, 2.54, 7.93], [0.0, 5.82, 8.54], [-1.36, 3.31, 9.92], [0.0, 4.92, 10.63], [-1.35, 1.61, 11.36], [-2.71, 4.08, 12.69], [-1.36, 2.46, 13.42], [0.0, 5.76, 14.16], [-1.36, 3.3, 15.5], [0.0, 4.92, 16.23], [-1.36, 1.62, 16.97], [-2.71, 4.08, 18.31], [-1.36, 2.46, 19.04], [0.0, 5.76, 19.78], [-1.36, 3.3, 21.12], [0.0, 4.92, 21.85], [-1.36, 1.62, 22.59], [-2.71, 4.08, 23.92], [-1.36, 2.47, 24.67], [0.0, 5.75, 25.39], [-1.36, 3.39, 26.73], [0.01, 4.93, 27.47], [-1.28, 1.63, 28.14], [-0.06, 2.91, 38.98], [-1.42, 1.93, 36.83], [-0.06, 2.91, 34.51], [-1.39, 1.96, 32.25], [-0.09, 3.0, 29.97], [-2.77, 3.89, 38.98], [-1.42, 7.83, 36.83], [-2.77, 3.9, 34.51], [-1.38, 7.85, 32.22], [-2.84, 3.86, 29.84], [2.65, 4.88, 38.98], [1.3, 3.9, 36.83], [2.65, 4.88, 34.51], [1.29, 3.91, 32.21], [2.67, 4.9, 29.91], [-0.06, 5.86, 38.98], [-1.42, 4.88, 36.83], [-0.06, 5.87, 34.51], [-1.46, 4.87, 32.21], [-0.0, 5.86, 30.06], [-2.77, 6.85, 38.98], [-4.13, 5.87, 36.83], [-2.77, 6.85, 34.51], [-4.15, 5.85, 32.23], [-2.79, 6.8, 30.04]], "relaxed_positions_A": [[-2.71, 9.02, 7.1], [-1.36, 7.46, 7.93], [-2.71, 5.82, 8.54], [-1.36, 8.23, 9.92], [-2.71, 4.92, 10.63], [-1.35, 6.52, 11.36], [-2.71, 9.0, 12.69], [-1.36, 7.38, 13.42], [-2.71, 5.76, 14.16], [-1.36, 8.22, 15.5], [-2.71, 4.92, 16.23], [-1.36, 6.54, 16.97], [-2.71, 9.0, 18.31], [-1.36, 7.38, 19.04], [-2.71, 5.76, 19.78], [-1.36, 8.22, 21.12], [-2.71, 4.92, 21.85], [-1.36, 6.54, 22.59], [-2.7, 8.98, 23.9], [-1.33, 7.38, 24.66], [-2.7, 5.79, 25.42], [-1.27, 8.28, 26.71], [-2.72, 5.04, 27.55], [-1.34, 6.63, 28.12], [0.0, 4.11, 7.1], [1.35, 2.54, 7.93], [0.0, 0.9, 8.54], [1.36, 3.31, 9.92], [0.0, 0.01, 10.63], [-4.07, 6.52, 11.36], [0.0, 4.08, 12.69], [-4.07, 7.38, 13.42], [0.0, 0.84, 14.16], [1.36, 3.3, 15.5], [0.0, 0.0, 16.23], [-4.07, 6.54, 16.97], [0.0, 4.08, 18.31], [-4.07, 7.38, 19.04], [0.0, 0.84, 19.78], [1.36, 3.3, 21.12], [0.0, 0.0, 21.85], [-4.07, 6.54, 22.59], [-0.0, 4.08, 23.94], [1.36, 2.46, 24.64], [0.0, 0.83, 25.36], [1.33, 3.33, 26.67], [-2.67, 9.75, 27.38], [-4.3, 6.59, 28.11], [-2.71, 4.11, 7.1], [-1.36, 2.54, 7.93], [0.0, 5.82, 8.54], [-1.36, 3.31, 9.92], [0.0, 4.92, 10.63], [-1.35, 1.61, 11.36], [-2.71, 4.08, 12.69], [-1.36, 2.46, 13.42], [0.0, 5.76, 14.16], [-1.36, 3.3, 15.5], [0.0, 4.92, 16.23], [-1.36, 1.62, 16.97], [-2.71, 4.08, 18.31], [-1.36, 2.46, 19.04], [0.0, 5.76, 19.78], [-1.36, 3.3, 21.12], [0.0, 4.92, 21.85], [-1.36, 1.62, 22.59], [-2.7, 4.09, 23.94], [-1.35, 2.46, 24.68], [0.01, 5.75, 25.42], [-1.37, 3.38, 26.78], [0.02, 4.91, 27.51], [-1.29, 1.6, 28.19], [-0.22, 2.81, 39.05], [-1.58, 1.83, 36.9], [-0.22, 2.82, 34.58], [-1.55, 1.85, 32.36], [-0.2, 2.87, 30.05], [-2.93, 3.8, 39.05], [-1.58, 7.73, 36.9], [-2.93, 3.8, 34.58], [-1.55, 7.75, 32.32], [-3.0, 3.78, 29.96], [2.49, 4.78, 39.05], [1.13, 3.8, 36.9], [2.49, 4.78, 34.58], [1.14, 3.8, 32.31], [2.46, 4.72, 29.97], [-0.22, 5.76, 39.05], [-1.58, 4.78, 36.9], [-0.22, 5.77, 34.58], [-1.61, 4.77, 32.32], [-0.16, 5.76, 30.13], [-2.93, 6.75, 39.05], [-4.29, 5.77, 36.9], [-2.93, 6.75, 34.58], [-4.31, 5.75, 32.32], [-2.91, 6.71, 30.14]], "largest_force_eV_per_A": 0.042}, "notes_on_the_results": {"warnings": ["Alone, the slab of FeP₂ has states deep in its gap, as a face that isn't fully reconstructed does. Its bare levels, the dipole and the work may therefore be far from a real surface's, and so may the line-up where the crystals hardly bond.", "The Fermi level has reached r²SCAN's own conduction band, whose carriers hold it back, so the barriers are less sure. The edges are read just behind the relaxed atoms."]}, "run_times": ["structure search with the learned potential PET-MAD and D3 (97 atoms): 130 s on 16 vCPUs (AMD EPYC).", "r²SCAN+rVV10 potentials and edges of a bulk crystal in our DFT code (6 atoms): 7 s on 16 vCPUs (AMD EPYC).", "HSE06 band edges of a bulk crystal in our DFT code (6 atoms): 6 s on 16 vCPUs (AMD EPYC).", "r²SCAN+rVV10 relaxation of a slab in our DFT code, 3 runs (25 to 97 atoms): 31 to 230 s each on 16 vCPUs (AMD EPYC).", "r²SCAN+rVV10 single point of a slab in our DFT code, 3 runs (25 to 97 atoms): 26 to 176 s each on 16 vCPUs (AMD EPYC)."]}